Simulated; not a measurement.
{"material": "Im-3 IrP₃(100) on Cmc2₁ SrBi₂Ta₂O₉(100)", "family": "junctions of semiconductors and insulators", "design": {"substrate": "SrBi2Ta2O9", "film": "IrP3", "fit": 1}, "method": "One abrupt interface between two stoichiometric slabs in vacuum, at 0 K, with the film strained to the substrate. Indices are on the axes of each space group's standard setting. Each crystal was relaxed beforehand in r²SCAN+rVV10 in VASP. The learned potential PET-MAD ranked its faces and endings, and with D3 chose the arrangement, and but for magnetic metals and some other magnets set the film's thinning and inner displacements and each slab's far face, which DFT holds as they are. r²SCAN+rVV10 in our DFT code (PAW, 480 eV, dipole correction) relaxed up to 6 Å on each side of the interface, and the same atoms of each slab alone, for up to three pairs of endings. The values are those of the pair with the highest work of separation less the cost of its two cuts, which is the potential's less what the bare slabs gain in DFT. Band edges are those of the unstrained bulk crystals in HSE06, plus any spin–orbit shift from r²SCAN in VASP, lined up by the atoms' potentials in each slab's middle, and followed to the interface along any field there.", "check_against_measurements": {"summary": "The valence offsets were compared with published measurements on 103 pairs, whatever face was measured, and the conduction offsets on 40, many of them derived from measured gaps. They were 0.91 and 0.93 eV off (root mean square). Half of the valence offsets were within 0.38 eV, but 19 missed by over 1 eV, and the worst by 3.9 eV. Sorted afterwards, those with a face that is said to be made neutral by a partly filled plane, or with a warning of a field, did no better than predicting no change, and those with a gap of over 6 eV were about 1.2 eV off. The work and the dipole are unchecked. About a fifth of the library was added after this comparison: most of its magnets, ordered alloys and semimetals, every crystal of over 24 atoms, and those with Pr, Nd or a noble gas.", "properties": {"valence offset": {"bar": "missed, with a mean error in a change of 0.92 eV, against a bar of 0.35 and 1.76 for predicting no change", "least_change_taken_as_resolved": "0.95 eV"}, "conduction offset": {"bar": "missed, with a mean error in a change of 0.70 eV, against a bar of 0.35 and 1.42 for predicting no change", "least_change_taken_as_resolved": "0.95 eV"}}}, "known_limit": "Our DFT code often warns that a k-mesh, which is shifted off Γ, lacks the crystal's symmetry. For 107 bulk crystals with that warning, the HSE06 gaps were within 0.1 eV of VASP's. Its effect on the slabs is untested.", "warnings": ["Only those faces of SrBi₂Ta₂O₉ that have small cells were tried, so it may have one of lower energy.", "Nothing tests how far the two crystals would react in time, or whether this interface could be grown. Other faces, endings or oxygen contents can give very different values."], "caution": "Some of these results are doubtful; see the notes after them.", "substrate": {"formula": "SrBi2Ta2O9", "space_group": "Cmc2_1", "lattice_lengths_A": [24.755, 5.533, 5.518], "face": "(100)", "cells_in_the_ending": 1, "outer_planes_before_relaxing": "O₂, Bi₂ at 1.3 Å, O₂ at 2.3 Å (the cut goes through a plane of O₄, and leaves it partly filled, with O₂)", "on_the_relaxed_bare_face": "each element's outermost atom lies at a depth of 0.0 Å for O, 0.9 Å for Bi, 4.3 Å for Ta and 6.4 Å for Sr", "hse06_gap_eV": 3.74, "r2scan_rvv10_gap_without_spin_orbit_coupling_eV": 2.9, "spin_orbit_coupling_included": true, "bare_ionisation_energy_eV": 7.54, "bare_electron_affinity_eV": 3.81}, "film": {"formula": "IrP3", "space_group": "Im-3", "lattice_lengths_A": [8.019, 8.019, 8.019], "face": "(100)", "cells_in_the_ending": 1, "outer_planes_before_relaxing": "P₂, P₄ at 1.1 Å, Ir₄ at 2.0 Å, P₄ at 2.9 Å (the cut goes through a plane of P₄, and leaves it partly filled, with P₂)", "on_the_relaxed_bare_face": "each element's outermost atom lies at a depth of 0.0 Å for P and 1.4 Å for Ir", "note": "The lattice lengths are the unstrained crystal's, and the bare levels the strained film's.", "hse06_gap_eV": 0.7, "r2scan_rvv10_gap_without_spin_orbit_coupling_eV": 0.28, "spin_orbit_coupling_included": true, "bare_ionisation_energy_eV": 5.01, "bare_electron_affinity_eV": 4.31}, "fit": "1 cell of IrP₃(100) on 2 of SrBi₂Ta₂O₉(100), with [010] along [01-1], in 61.1 Å² and 208 atoms; the film is strained by −2.4% and −2.7% in the plane and +1.6% along its normal", "values": {"valence_offset_eV": 3.76, "conduction_offset_eV": 0.72, "work_of_separation_J_per_m2": 1.76, "shortest_distance_across_A": 1.6, "interface_dipole_eV": 1.22, "alignment": "a broken gap (type III), with the lower conduction edge in SrBi₂Ta₂O₉ and the higher valence edge in IrP₃"}, "standard_errors": {"valence_offset_eV": 0.2, "conduction_offset_eV": 0.2, "interface_dipole_eV": 0.2}, "definitions": {"valence_offset_eV": "The film's valence edge less the substrate's.", "conduction_offset_eV": "The film's conduction edge less the substrate's.", "work_of_separation_J_per_m2": "The energy to part the interface into two relaxed slabs, with the film still strained.", "shortest_distance_across_A": "The shortest distance between an atom of the substrate and one of the film.", "interface_dipole_eV": "How far joining raises the film's levels against the substrate's, from where a common vacuum level puts them.", "standard_errors": "Rough allowances for tied endings, a field in a slab, charge in r²SCAN's bands or a semimetal's gap on the k-mesh. They aren't statistical, and leave out the method's own error."}, "search": ["the learned potential PET-MAD, with D3's dispersion, relaxed 32 placings, and has a work of separation of 1.75 J/m² for this one", "SrBi₂Ta₂O₉ ends, before relaxing and in one cell of its face, in O₂, Bi₂ at 1.3 Å, O₂ at 2.3 Å (the cut goes through a plane of O₄, and leaves it partly filled, with O₂)", "IrP₃ ends, before relaxing and in one cell of its face, in P₂, P₄ at 1.1 Å, Ir₄ at 2.0 Å, P₄ at 2.9 Å (the cut goes through a plane of P₄, and leaves it partly filled, with P₂)"], "other_endings": [], "bonding": "shortest distance across 1.60 Å (P–O, the film's atom first); contacts within 1.17 times their covalent radii and 0.7 Å of both atoms' shortest: P–O 4.9 per nm² at 1.60–1.66 Å, Ir–O 1.6 per nm² at 2.25 Å, P–Bi 4.9 per nm² at 2.69–2.79 Å", "structure": {"cell_A": [[5.518, 5.533, 0.0], [-5.518, 5.533, 0.0], [0.0, 0.0, 64.0]], "symbols": "O O Bi Bi O O Ta Ta O O O O Sr Sr O O O O O O Ta Ta O O Bi Bi O O O O Bi Bi O O Ta Ta O O O O Sr Sr O O O O Ta Ta O O O O Bi Bi O O O O Bi Bi O O Ta Ta O O O O Sr Sr O O O O O O Ta Ta O O Bi Bi O O O O Bi Bi O O Ta Ta O O O O Sr Sr O O O O Ta Ta O O O O Bi Bi O O P P P P P P Ir Ir Ir Ir P P P P P P P P P P P P Ir Ir Ir Ir P P P P P P P P P P P P Ir Ir Ir Ir P P P P P P P P P P P P Ir Ir Ir Ir P P P P P P P P P P P P Ir Ir Ir Ir P P P P P P P P P P P P Ir Ir Ir Ir P P P P P P", "substrate_atoms": 112, "positions_from_the_learned_potential_A": [[-4.12, 5.88, 7.46], [4.15, 5.21, 7.46], [-0.22, 6.48, 8.56], [2.54, 4.6, 8.55], [-2.65, 6.31, 9.87], [0.11, 4.76, 9.87], [-2.68, 6.89, 11.67], [0.07, 4.18, 11.67], [-1.22, 8.24, 11.6], [1.53, 2.82, 11.61], [-4.07, 5.57, 12.13], [4.2, 5.49, 12.13], [2.79, 4.14, 13.74], [0.03, 1.39, 13.74], [0.13, 3.92, 13.74], [-2.63, 7.14, 13.74], [4.17, 5.45, 15.46], [-4.11, 5.62, 15.46], [1.6, 2.88, 15.84], [-1.15, 8.18, 15.84], [0.07, 4.16, 15.84], [-2.69, 6.91, 15.84], [0.15, 4.5, 17.69], [-2.61, 6.57, 17.69], [2.55, 4.32, 18.69], [-0.21, 6.75, 18.69], [1.3, 2.82, 19.9], [-1.46, 8.25, 19.9], [4.06, 5.48, 19.96], [-4.22, 5.59, 19.96], [-0.21, 9.52, 21.18], [-2.97, 7.08, 21.18], [2.91, 3.8, 22.17], [0.15, 1.73, 22.17], [2.83, 4.14, 24.02], [0.07, 1.39, 24.02], [4.36, 5.42, 24.02], [-3.91, 5.65, 24.02], [1.41, 2.85, 24.41], [-1.35, 8.22, 24.41], [-2.73, 6.91, 26.12], [0.03, 4.16, 26.12], [0.13, 1.16, 26.12], [2.89, 4.38, 26.12], [-1.28, 8.29, 27.85], [1.45, 2.79, 27.79], [0.05, 1.39, 28.19], [2.81, 4.12, 28.2], [-4.04, 5.56, 28.02], [4.24, 5.5, 28.25], [0.44, 1.51, 30.03], [2.85, 3.65, 30.08], [-2.96, 7.03, 30.7], [0.01, 9.42, 31.03], [-1.28, 8.0, 32.23], [0.48, 2.94, 32.99], [1.39, 5.88, 7.46], [-1.36, 5.21, 7.46], [-0.22, 0.95, 8.56], [-2.98, 4.6, 8.55], [2.87, 6.31, 9.87], [0.11, 10.29, 9.87], [2.83, 6.89, 11.67], [0.07, 9.71, 11.67], [-1.22, 2.71, 11.6], [1.53, 8.35, 11.61], [1.44, 5.57, 12.13], [-1.31, 5.49, 12.13], [-2.73, 4.14, 13.74], [0.03, 6.92, 13.74], [0.13, 9.46, 13.74], [2.89, 7.14, 13.74], [-1.35, 5.45, 15.46], [1.41, 5.62, 15.46], [1.6, 8.42, 15.84], [-1.15, 2.65, 15.84], [0.07, 9.69, 15.84], [2.83, 6.91, 15.84], [0.15, 10.03, 17.69], [2.91, 6.57, 17.69], [-2.97, 4.32, 18.69], [-0.21, 1.22, 18.69], [1.3, 8.35, 19.9], [-1.46, 2.71, 19.9], [-1.46, 5.48, 19.96], [1.3, 5.59, 19.96], [-0.21, 3.98, 21.18], [2.55, 7.08, 21.18], [-2.61, 3.8, 22.17], [0.15, 7.27, 22.17], [-2.69, 4.14, 24.02], [0.07, 6.93, 24.02], [-1.15, 5.42, 24.02], [1.6, 5.65, 24.02], [1.41, 8.38, 24.41], [-1.35, 2.68, 24.41], [2.79, 6.91, 26.12], [0.03, 9.69, 26.12], [0.13, 6.69, 26.12], [-2.63, 4.38, 26.12], [-1.32, 2.76, 27.97], [1.46, 8.32, 27.79], [0.07, 6.91, 28.16], [-2.72, 4.17, 28.19], [1.51, 5.55, 28.21], [-1.29, 5.55, 28.12], [0.24, 7.25, 30.06], [-2.96, 4.19, 30.09], [-1.45, 3.3, 31.56], [1.4, 5.8, 31.29], [-0.13, 4.6, 30.67], [1.54, 8.48, 32.33], [4.62, 5.94, 56.54], [0.69, 2.0, 56.54], [-0.85, 7.49, 55.93], [0.65, 5.99, 55.92], [-2.15, 4.69, 55.71], [1.95, 8.79, 55.72], [-2.9, 6.78, 55.11], [2.7, 6.71, 55.11], [-0.07, 3.93, 55.11], [-0.13, 9.55, 55.11], [1.9, 3.21, 54.21], [3.42, 4.73, 54.21], [-4.84, 5.96, 54.19], [-0.88, 2.0, 54.19], [-1.7, 6.7, 53.13], [1.5, 6.79, 53.13], [-0.15, 5.14, 53.13], [-0.05, 8.34, 53.13], [-0.91, 2.02, 51.99], [-4.81, 5.93, 51.99], [3.43, 4.75, 51.92], [1.89, 3.2, 51.92], [2.66, 6.74, 51.08], [-2.86, 6.74, 51.08], [-0.1, 9.51, 51.08], [-0.1, 3.97, 51.08], [1.89, 8.73, 50.2], [-2.09, 4.75, 50.2], [0.7, 5.93, 50.15], [-0.91, 7.56, 50.15], [3.82, 6.71, 49.04], [-4.02, 6.77, 49.04], [-0.15, 10.68, 49.04], [-0.05, 2.8, 49.04], [-0.9, 7.55, 47.93], [0.71, 5.93, 47.93], [-2.09, 4.75, 47.88], [1.89, 8.73, 47.89], [-2.86, 6.74, 47.0], [2.66, 6.74, 47.0], [-0.1, 3.97, 47.01], [-0.1, 9.51, 47.0], [1.89, 3.2, 46.12], [3.43, 4.75, 46.13], [-4.81, 5.93, 46.08], [-0.91, 2.02, 46.07], [-1.69, 6.71, 44.97], [1.49, 6.77, 44.97], [-0.15, 5.15, 44.97], [-0.05, 8.34, 44.97], [-0.9, 2.02, 43.86], [-4.81, 5.93, 43.86], [3.43, 4.75, 43.81], [1.89, 3.2, 43.81], [2.66, 6.74, 42.93], [-2.86, 6.74, 42.93], [-0.1, 9.51, 42.93], [-0.1, 3.97, 42.93], [1.89, 8.73, 42.05], [-2.09, 4.75, 42.05], [0.7, 5.93, 42.0], [-0.91, 7.56, 42.0], [3.82, 6.71, 40.9], [-4.02, 6.77, 40.89], [-0.15, 10.68, 40.9], [-0.05, 2.8, 40.9], [-0.9, 7.55, 39.79], [0.71, 5.93, 39.79], [-2.09, 4.75, 39.74], [1.89, 8.73, 39.74], [-2.86, 6.74, 38.86], [2.66, 6.74, 38.86], [-0.1, 3.97, 38.86], [-0.1, 9.51, 38.86], [1.89, 3.19, 38.01], [3.42, 4.74, 38.01], [-4.81, 5.94, 37.94], [-0.91, 2.02, 37.93], [-1.69, 6.7, 36.81], [1.51, 6.8, 36.8], [-0.17, 5.13, 36.81], [-0.05, 8.34, 36.81], [-0.92, 2.03, 35.72], [-4.82, 5.94, 35.76], [3.39, 4.76, 35.74], [1.88, 3.21, 35.71], [2.63, 6.74, 34.86], [-2.89, 6.78, 34.78], [-0.15, 9.54, 34.85], [-0.09, 4.0, 34.88], [1.8, 8.72, 33.95], [-2.13, 4.69, 33.89], [0.62, 6.0, 33.84], [-1.01, 7.66, 33.79], [1.17, 1.5, 33.01], [4.9, 5.63, 33.07]], "relaxed_positions_A": [[-4.12, 5.88, 7.46], [4.15, 5.21, 7.46], [-0.22, 6.48, 8.56], [2.54, 4.6, 8.55], [-2.65, 6.31, 9.87], [0.11, 4.76, 9.87], [-2.68, 6.89, 11.67], [0.07, 4.18, 11.67], [-1.22, 8.24, 11.6], [1.53, 2.82, 11.61], [-4.07, 5.57, 12.13], [4.2, 5.49, 12.13], [2.79, 4.14, 13.74], [0.03, 1.39, 13.74], [0.13, 3.92, 13.74], [-2.63, 7.14, 13.74], [4.17, 5.45, 15.46], [-4.11, 5.62, 15.46], [1.6, 2.88, 15.84], [-1.15, 8.18, 15.84], [0.07, 4.16, 15.84], [-2.69, 6.91, 15.84], [0.15, 4.5, 17.69], [-2.61, 6.57, 17.69], [2.55, 4.32, 18.69], [-0.21, 6.75, 18.69], [1.3, 2.82, 19.9], [-1.46, 8.25, 19.9], [4.06, 5.48, 19.96], [-4.22, 5.59, 19.96], [-0.21, 9.52, 21.18], [-2.97, 7.08, 21.18], [2.91, 3.8, 22.17], [0.15, 1.73, 22.17], [2.83, 4.14, 24.02], [0.07, 1.39, 24.02], [4.36, 5.42, 24.02], [-3.91, 5.65, 24.02], [1.41, 2.85, 24.41], [-1.35, 8.22, 24.41], [-2.73, 6.91, 26.12], [0.03, 4.16, 26.12], [0.13, 1.16, 26.12], [2.89, 4.38, 26.12], [-1.29, 8.29, 27.85], [1.45, 2.79, 27.78], [0.06, 1.39, 28.21], [2.82, 4.12, 28.22], [-4.05, 5.56, 28.01], [4.24, 5.5, 28.26], [0.46, 1.51, 30.03], [2.84, 3.63, 30.08], [-2.95, 7.01, 30.76], [-0.02, 9.46, 31.11], [-1.28, 8.01, 32.27], [0.47, 2.97, 33.03], [1.39, 5.88, 7.46], [-1.36, 5.21, 7.46], [-0.22, 0.95, 8.56], [-2.98, 4.6, 8.55], [2.87, 6.31, 9.87], [0.11, 10.29, 9.87], [2.83, 6.89, 11.67], [0.07, 9.71, 11.67], [-1.22, 2.71, 11.6], [1.53, 8.35, 11.61], [1.44, 5.57, 12.13], [-1.31, 5.49, 12.13], [-2.73, 4.14, 13.74], [0.03, 6.92, 13.74], [0.13, 9.46, 13.74], [2.89, 7.14, 13.74], [-1.35, 5.45, 15.46], [1.41, 5.62, 15.46], [1.6, 8.42, 15.84], [-1.15, 2.65, 15.84], [0.07, 9.69, 15.84], [2.83, 6.91, 15.84], [0.15, 10.03, 17.69], [2.91, 6.57, 17.69], [-2.97, 4.32, 18.69], [-0.21, 1.22, 18.69], [1.3, 8.35, 19.9], [-1.46, 2.71, 19.9], [-1.46, 5.48, 19.96], [1.3, 5.59, 19.96], [-0.21, 3.98, 21.18], [2.55, 7.08, 21.18], [-2.61, 3.8, 22.17], [0.15, 7.27, 22.17], [-2.69, 4.14, 24.02], [0.07, 6.93, 24.02], [-1.15, 5.42, 24.02], [1.6, 5.65, 24.02], [1.41, 8.38, 24.41], [-1.35, 2.68, 24.41], [2.79, 6.91, 26.12], [0.03, 9.69, 26.12], [0.13, 6.69, 26.12], [-2.63, 4.38, 26.12], [-1.32, 2.76, 27.96], [1.46, 8.32, 27.79], [0.08, 6.91, 28.18], [-2.72, 4.17, 28.2], [1.51, 5.55, 28.2], [-1.3, 5.56, 28.12], [0.27, 7.25, 30.06], [-2.95, 4.23, 30.08], [-1.45, 3.33, 31.59], [1.4, 5.81, 31.33], [-0.14, 4.62, 30.68], [1.52, 8.5, 32.38], [4.62, 5.94, 56.63], [0.69, 2.0, 56.63], [-0.85, 7.49, 56.02], [0.64, 5.99, 56.01], [-2.15, 4.69, 55.8], [1.94, 8.79, 55.81], [-2.91, 6.78, 55.2], [2.7, 6.71, 55.2], [-0.07, 3.93, 55.2], [-0.14, 9.55, 55.19], [1.9, 3.22, 54.3], [3.41, 4.73, 54.29], [-4.84, 5.96, 54.28], [-0.89, 2.0, 54.28], [-1.7, 6.7, 53.22], [1.49, 6.79, 53.22], [-0.15, 5.14, 53.22], [-0.06, 8.34, 53.22], [-0.91, 2.02, 52.08], [-4.81, 5.93, 52.08], [3.42, 4.75, 52.01], [1.89, 3.2, 52.01], [2.66, 6.74, 51.16], [-2.86, 6.74, 51.16], [-0.1, 9.51, 51.16], [-0.1, 3.97, 51.16], [1.89, 8.73, 50.28], [-2.09, 4.75, 50.28], [0.7, 5.93, 50.24], [-0.91, 7.56, 50.23], [3.82, 6.71, 49.13], [-4.03, 6.77, 49.13], [-0.15, 10.68, 49.13], [-0.05, 2.8, 49.13], [-0.91, 7.55, 48.02], [0.7, 5.93, 48.02], [-2.09, 4.75, 47.97], [1.88, 8.73, 47.97], [-2.86, 6.74, 47.09], [2.66, 6.74, 47.09], [-0.1, 3.97, 47.09], [-0.1, 9.51, 47.09], [1.89, 3.2, 46.21], [3.43, 4.75, 46.21], [-4.82, 5.93, 46.16], [-0.91, 2.02, 46.16], [-1.7, 6.71, 45.06], [1.49, 6.77, 45.05], [-0.15, 5.15, 45.06], [-0.05, 8.34, 45.06], [-0.91, 2.02, 43.95], [-4.82, 5.93, 43.95], [3.42, 4.75, 43.9], [1.88, 3.2, 43.9], [2.66, 6.74, 43.02], [-2.86, 6.74, 43.02], [-0.1, 9.51, 43.02], [-0.1, 3.97, 43.02], [1.89, 8.73, 42.14], [-2.09, 4.75, 42.14], [0.7, 5.93, 42.09], [-0.91, 7.56, 42.09], [3.82, 6.71, 40.98], [-4.03, 6.77, 40.98], [-0.15, 10.68, 40.98], [-0.05, 2.8, 40.98], [-0.91, 7.55, 39.87], [0.7, 5.93, 39.88], [-2.09, 4.75, 39.83], [1.88, 8.73, 39.83], [-2.86, 6.74, 38.95], [2.66, 6.74, 38.95], [-0.1, 3.97, 38.95], [-0.1, 9.51, 38.95], [1.88, 3.2, 38.1], [3.42, 4.75, 38.1], [-4.82, 5.94, 38.04], [-0.91, 2.02, 38.02], [-1.7, 6.7, 36.89], [1.49, 6.77, 36.88], [-0.16, 5.12, 36.89], [-0.07, 8.33, 36.9], [-0.92, 2.02, 35.79], [-4.82, 5.94, 35.83], [3.4, 4.77, 35.83], [1.87, 3.22, 35.81], [2.62, 6.75, 34.92], [-2.91, 6.8, 34.85], [-0.14, 9.54, 34.93], [-0.1, 4.01, 34.94], [1.81, 8.74, 34.0], [-2.11, 4.71, 33.92], [0.62, 6.01, 33.9], [-1.01, 7.68, 33.85], [1.16, 1.53, 33.07], [4.9, 5.63, 33.16]], "largest_force_eV_per_A": 0.044}, "notes_on_the_results": {"warnings": ["SrBi₂Ta₂O₉'s bare levels, and so the dipole, are those of its partly filled plane, and may be far from a real surface's. So may the line-up, where the crystals hardly bond.", "Alone, the slab of IrP₃ has states deep in its gap, as a face that isn't fully reconstructed does. Its bare levels, the dipole and the work may therefore be far from a real surface's, and so may the line-up where the crystals hardly bond.", "In r²SCAN's narrower gaps the two crystals' bands overlap, so charge that passes between them may make the offsets too small.", "The joined cell has rearranged, moving an atom of O in SrBi₂Ta₂O₉ by 2.9 Å, and another search could end elsewhere.", "The crystals have begun to react or mix, and the values include that. These atoms have lost at least half of their shortest bonds to their own crystal, and are bonded to the other: 1 O of SrBi₂Ta₂O₉ (from Bi to P).", "Alone, the slab of SrBi₂Ta₂O₉ has rearranged, moving an atom of O by 2.7 Å. Its bare levels are that slab's, and the work is measured against it.", "Alone, the slab of IrP₃ has rearranged, moving an atom of P by 1.3 Å. Its bare levels are that slab's, and the work is measured against it."]}, "run_times": ["structure search with the learned potential PET-MAD and D3 (208 atoms): 1,060 s on 16 vCPUs (AMD EPYC).", "r²SCAN+rVV10 potentials and edges of a bulk crystal in our DFT code, 2 runs (16 to 28 atoms): 5 to 16 s each on 16 vCPUs (AMD EPYC).", "HSE06 band edges of a bulk crystal in our DFT code (28 atoms): 33 s on 60 vCPUs (AMD EPYC).", "HSE06 band edges of a bulk crystal in our DFT code (16 atoms): 12 s on 16 vCPUs (AMD EPYC).", "r²SCAN+rVV10 relaxation of a slab in our DFT code, 3 runs (96 to 208 atoms): 100 to 607 s each on 16 vCPUs (Intel Xeon).", "r²SCAN+rVV10 single point of a slab in our DFT code (208 atoms): 356 s on 60 vCPUs (Intel Xeon).", "r²SCAN+rVV10 single point of a slab in our DFT code, 2 runs (96 to 112 atoms): 82 to 264 s each on 16 vCPUs (AMD EPYC, Intel Xeon)."]}